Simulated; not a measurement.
{"property": "nucleation of a metal on a surface: a small cluster, flat against heaped", "metal": "Pt", "atoms": 3, "substrate": "bare TiN(100)", "series": ["Pt clusters on bare TiN(100), by the number of atoms", "Clusters of 3 atoms on bare TiN(100), by the metal", "Clusters of 3 Pt atoms, by the substrate"], "slab": "The slab was cut from the bulk crystal, with 4 atomic layers. The lowest 2 are held at the bulk's places. Its cell has 104 atoms. ", "method": "Plane-wave PAW DFT, with a dipole correction, a 3×3 k-mesh and 0.15 eV of Gaussian smearing, from which the energies are extrapolated to none. r²SCAN+rVV10 (cutoff 570 eV) chose the structures. RPBE (510 eV) and PBEsol (510 eV) relaxed those again wherever they give a value, with no wider search. All are on r²SCAN+rVV10's lattice. In the DFT code each final energy had a search for lower electronic states with collinear spins, which doesn't try every magnetic order. There is no spin–orbit, zero-point or thermal term, and no vibrations were calculated. The free atom is in each method's lowest state, which needn't be the real atom's.", "search": "The learned potentials PET-MAD-S v1.6.0 and PET-OMat-S v1.0.0 (with D3) and a third one relaxed 370 random, grown and altered starts, and any that split or came within 4.3 Å of its periodic image was dropped. r²SCAN+rVV10 at 450 eV on a 2×2 k-mesh shifted off Γ began to relax 17 of their low structures, and went on with 5, of which 3 had the full settings. A potential also chose some of the relaxations' steps, but every structure here ends on DFT's own forces (at most 0.06 eV/Å, or 0.08 in the other relaxed methods).", "definitions": "A cluster is heaped if an atom sits on top of others, or stands over 1.2 Å above one and clearly further from the slab, so an upright one counts. Any other is called flat, and can be tilted, puckered or even three-dimensional. Either may be a saddle. One under which a bond of the slab has parted counts apart, as reacted. Reactions, alloying and defects weren't searched for. But for their difference, the energies are of the lower of flat and heaped, and a positive binding is a gain.", "known_errors": "This method missed our own marks against measurements. In r²SCAN+rVV10, dimers' binding on metals had a median error of 47% (0.09 eV; always guessing the measured median gives 34%), too strong in 6 of 14, with the right sign in 10 of 11 changes over 0.1 eV. Lone atoms' binding, nearly all on metals, had a median error of 26% (0.53 eV; always guessing the measured median gives 15%), too strong in 21 of 26, with the right sign in 48 of 62 changes over 0.1 eV. Whether the flat cluster of six is the lower gave the observed wetting in 50 of 59 pairs, and wrongly said 'wets' in 9 and 'does not wet' in 0, while guessing that metals alone are wetted gets 50. No nitride, silica or passivated face was among these. A search of twice the effort from another seed, on 25 random pairs of this sort, ended over 0.1 eV lower for 8 of 129 structures and as much higher for 1 (by at most 1.2 eV, or 11% of that one's binding against free atoms). It found 6 forms that the first hadn't, and missed 3. With a denser mesh (and a metal one layer thicker) or a wider sheet, the binding per atom of 12 clusters of four against free atoms moved by at most 0.09 eV (2%). Heaped less flat moved by at most 0.11 eV (10% of its mean size), but for one case whose new search missed the lowest heap, by 2.0 eV.", "doubts": ["Some of these results are doubtful; see the notes after them."], "energies_eV": {"heaped less flat, for the whole cluster (positive if flat is lower)": {"r²SCAN+rVV10": 0.1, "RPBE": -0.02, "PBEsol": -0.48}, "binding per atom, against lone adatoms": {"r²SCAN+rVV10": 0.62, "RPBE": 0.51, "PBEsol": 0.83}, "binding of the last atom, against a lone adatom": {"r²SCAN+rVV10": 1.22, "RPBE": 1.08, "PBEsol": 1.71}, "energy per atom over the bulk metal": {"r²SCAN+rVV10": 1.19, "RPBE": 0.89, "PBEsol": 1.26}, "binding per atom, against free atoms": {"r²SCAN+rVV10": 4.92, "RPBE": 3.94, "PBEsol": 5.15}}, "agreement_on_the_sign": {"heaped less flat, for the whole cluster (positive if flat is lower)": "the methods disagree", "binding per atom, against lone adatoms": "all 3 methods agree"}, "structures_in_r²SCAN+rVV10": {"surface_cell_ang": [[10.77, 0.0], [0.0, 10.77]], "flat": {"shape": "a line", "raised_atoms": 0, "distances_between_neighbours_ang": [2.56, 2.56], "each_atom's_nearest_in_the_slab_ang": ["Ti 2.59, Ti 2.60, N 2.63, N 2.94", "Ti 2.61, Ti 2.61, N 2.83, N 2.83", "Ti 2.59, Ti 2.60, N 2.63, N 2.94"], "heights_over_the_clean_slab's_highest_atom_but_H_ang": [2.12, 2.13, 2.12], "largest_move_of_a_slab_atom_but_H_ang": 0.28, "bader_charge_e": -1.74, "atoms'_Hirshfeld_moments_muB": [0.0, 0.0, 0.0], "moment_of_the_cell_muB": 0.0, "work_function_eV": 4.15, "binding_within_the_cluster_lifted_off_and_frozen_eV": 5.77, "binding_of_that_frozen_cluster_to_the_slab_eV": 8.99, "distance_to_its_periodic_image_ang": 7.1, "atoms_from_its_middle_ang": ["Pt -1.42 -2.13 0.00", "Pt 0.00 0.00 0.01", "Pt 1.42 2.13 0.00"], "nearest_slab_atoms_ang": ["Ti 0.43 3.27 -2.10", "Ti -0.43 -3.27 -2.10", "Ti -2.87 -1.65 -2.11", "Ti 2.87 1.65 -2.11", "Ti -1.22 0.81 -2.15", "Ti 1.22 -0.81 -2.15", "N -0.82 -1.23 -2.40", "N 0.82 1.23 -2.40", "N 2.52 3.78 -2.18", "N -2.52 -3.78 -2.18"]}, "heaped": {"shape": "planar", "raised_atoms": 1, "distances_between_neighbours_ang": [2.48, 2.48, 2.68], "each_atom's_nearest_in_the_slab_ang": ["Ti 4.24", "N 2.00", "N 2.00"], "heights_over_the_clean_slab's_highest_atom_but_H_ang": [3.88, 1.8, 1.8], "largest_move_of_a_slab_atom_but_H_ang": 0.2, "bader_charge_e": -1.09, "atoms'_Hirshfeld_moments_muB": [0.0, 0.0, 0.0], "moment_of_the_cell_muB": 0.0, "work_function_eV": 4.0, "binding_within_the_cluster_lifted_off_and_frozen_eV": 7.16, "binding_of_that_frozen_cluster_to_the_slab_eV": 7.5, "distance_to_its_periodic_image_ang": 8.7, "atoms_from_its_middle_ang": ["Pt 0.00 0.00 1.39", "Pt -0.74 -1.11 -0.69", "Pt 0.74 1.11 -0.69"], "nearest_slab_atoms_ang": ["N -0.86 -1.29 -2.68", "N 0.86 1.29 -2.68", "Ti -1.31 0.87 -2.55", "Ti 1.31 -0.88 -2.55", "Ti -2.93 -1.68 -2.58", "Ti 2.93 1.67 -2.58", "Ti 0.43 3.35 -2.58", "Ti -0.42 -3.35 -2.58"]}}, "lone_adatom": {"binding_against_the_free_atom_eV": {"r²SCAN+rVV10": 4.3, "RPBE": 3.43, "PBEsol": 4.32}, "in_r²SCAN+rVV10": {"each_atom's_nearest_in_the_slab_ang": ["Ti 2.50, Ti 2.50, N 2.74, N 2.74"], "heights_over_the_clean_slab's_highest_atom_but_H_ang": [2.09], "largest_move_of_a_slab_atom_but_H_ang": 0.22, "bader_charge_e": -0.84, "atoms'_Hirshfeld_moments_muB": [0.0], "moment_of_the_cell_muB": 0.0, "work_function_eV": 3.57}}, "free_atom's_unpaired_electrons": {"r²SCAN+rVV10": 2.0, "RPBE": 2.0, "PBEsol": 2.0}, "bulk_metal_cohesive_energy_eV": {"r²SCAN+rVV10": 6.11, "RPBE": 4.83, "PBEsol": 6.41}, "clean_slab_in_r²SCAN+rVV10": {"work_function_eV": 2.77}, "other_runs": "Those of the lone adatom, the clean slab and the other references are in this pair's record of two atoms, and each smaller cluster's in its own.", "notes_on_the_results": {"doubts": ["The program questioned the state or energy of the free atom in PBEsol (fractionally_occupied_shell)."]}, "run_times": ["relaxations with a learned potential, and not DFT, 4 runs (107 atoms): 1 to 15 s each on one shared H100.", "search for a cluster's structures on the learned potential PET-MAD-S v1.6.0 (107 atoms): 317 s on 8 vCPUs (Intel Xeon).", "search for a cluster's structures on the learned potential PET-OMat-S v1.0.0 (107 atoms): 248 s on 8 vCPUs (Intel Xeon).", "r²SCAN+rVV10 points of a first look at a cluster, in the DFT code, 9 runs (107 atoms): 76 to 251 s each on 8 vCPUs (AMD EPYC, Intel Xeon).", "r²SCAN+rVV10 points of a first look at a cluster (first steps chosen on PET-OMat-S v1.0.0, corrected to them), in the DFT code, 5 runs (107 atoms): 90 to 279 s each on 8 vCPUs (AMD EPYC, Intel Xeon).", "r²SCAN+rVV10 points of a first look at a cluster (first steps chosen on PET-MAD-S v1.6.0, corrected to them), in the DFT code, 3 runs (107 atoms): 90 to 174 s each on 8 vCPUs (AMD EPYC).", "r²SCAN+rVV10 points that relax a cluster (first steps chosen on PET-OMat-S v1.0.0, corrected to them), in the DFT code, 2 runs (107 atoms): 572 to 579 s each on 8 vCPUs (AMD EPYC).", "r²SCAN+rVV10 points that relax a cluster, with the search for lower states (first steps chosen on PET-MAD-S v1.6.0, corrected to them), in the DFT code, 2 runs (107 atoms): 464 to 533 s each on 32 vCPUs (AMD EPYC).", "r²SCAN+rVV10 points that relax a cluster, with the search for lower states, in the DFT code (107 atoms): 475 s on 32 vCPUs (AMD EPYC).", "RPBE points that relax a cluster, with the search for lower states (first steps chosen on PET-MAD-S v1.6.0, corrected to them), in the DFT code (107 atoms): 211 s on 32 vCPUs (AMD EPYC).", "PBEsol points that relax a cluster, with the search for lower states (first steps chosen on PET-MAD-S v1.6.0, corrected to them), in the DFT code (107 atoms): 431 s on 32 vCPUs (Intel Xeon).", "r²SCAN+rVV10 single points of a cluster lifted off its slab, with the search for lower states, in the DFT code, 2 runs (3 atoms): 167 to 368 s each on 8 vCPUs (AMD EPYC).", "RPBE points that relax a cluster, with the search for lower states, in the DFT code (107 atoms): 335 s on 32 vCPUs (AMD EPYC).", "PBEsol points that relax a cluster, with the search for lower states, in the DFT code (107 atoms): 303 s on 32 vCPUs (AMD EPYC)."]}